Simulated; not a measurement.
{"material": "Fm-3m TiN(100) on Pnma YAlO₃(001)", "family": "metals on semiconductors and insulators", "design": {"substrate": "YAlO3", "film": "TiN", "fit": 1}, "method": "One abrupt interface between two stoichiometric slabs in vacuum, at 0 K, with the film strained to the substrate. Indices are on the axes of each space group's standard setting. Each crystal was relaxed beforehand in r²SCAN+rVV10 in VASP. The learned potential PET-MAD ranked its faces and endings, and with D3 chose the arrangement, and but for magnetic metals and some other magnets set the film's thinning and inner displacements and each slab's far face, which DFT holds as they are. r²SCAN+rVV10 in our DFT code (PAW, 480 eV, dipole correction) relaxed up to 6 Å on each side of the interface, and the same atoms of each slab alone, for up to three pairs of endings. The values are those of the pair with the highest work of separation less the cost of its two cuts, which is the potential's less what the bare slabs gain in DFT. Band edges are those of the unstrained bulk crystals in HSE06, plus any spin–orbit shift from r²SCAN in VASP, lined up by the atoms' potentials in each slab's middle, and followed to the interface along any field there.", "check_against_measurements": {"summary": "The barriers were compared with published measurements on 249 pairs, whatever face was measured and with a pair's two barriers related by its measured gap, and were 0.45 eV off for electrons and 0.53 for holes (root mean square), with the largest misses on wide gaps. Their differences between two substrates under one metal beat predicting none, though for electrons only narrowly without the gaps of over 5 eV, but those between two metals on one substrate didn't: they were 0.44 eV off against 0.38, though 70% of those measured at 0.2 eV or more had the right sign. The works were compared with those of 62 pairs, mostly from liquid drops on ceramics or glass and then raised by 28% (the median by which the solid metals' calculated surface energies exceed their liquids' measured surface tensions), and were 0.76 J/m² too high on average, most of all on nitrides, SiC and diamond, and their differences were worse than predicting none (1.04 against 0.54 J/m²). The dipole is unchecked. Where two metals' barriers were calculated to differ by 0.65 eV or more, the measured difference was typically a third of that, so a ranking of metals is the calculation's, and may not hold in real contacts. The 25 electron barriers that were calculated at 0.6 eV or less, with 1.5 eV or more for holes, were 0.5 eV too low on average. About a fifth of the library was added after this comparison: most of its magnets, ordered alloys and semimetals, every crystal of over 24 atoms, and those with Pr, Nd or a noble gas. Eleven electron barriers with those metals, seven of them Cr's, were then 0.77 eV off, or 0.43 without Cr on BN, which was 2.2 eV too low. Three more were stopped unfinished.", "properties": {"electron barrier": {"bar": "missed, with an error in a change of substrate of 0.63 eV, against a bar of 0.40 and 1.31 for predicting no change", "least_change_taken_as_resolved": "0.65 eV"}, "hole barrier": {"bar": "missed, with an error in a change of substrate of 0.80 eV, against a bar of 0.40 and 1.71 for predicting no change", "least_change_taken_as_resolved": "0.8 eV"}}, "failed": {"a barrier's change between two metals on one substrate": "an error of 0.44 eV, against a bar of 0.40 and 0.38 for predicting no change", "work of separation": "an error in a change of 1.04 J/m², against a bar of 0.45 and 0.54 for predicting no change"}}, "known_limit": "Against measurements of liquid metals on crystals with a gap, this method's works of separation did worse than predicting no change. They are those of ideal, clean faces, and can be many times the measured ones, above all on diamond, SiC and nitrides.", "warnings": ["Nothing tests how far the two crystals would react in time, or whether this interface could be grown. Other faces, endings or oxygen contents can give very different values."], "substrate": {"formula": "YAlO3", "space_group": "Pnma", "lattice_lengths_A": [5.308, 7.359, 5.168], "face": "(001)", "cells_in_the_ending": 1, "outer_planes_before_relaxing": "O₂, O at 0.6 Å, Y₂Al₂ at 1.1 Å, O at 1.5 Å", "on_the_relaxed_bare_face": "each element's outermost atom lies at a depth of 0.0 Å for O, 0.8 Å for Y and 1.0 Å for Al", "hse06_gap_eV": 7.36, "r2scan_rvv10_gap_without_spin_orbit_coupling_eV": 6.24, "spin_orbit_coupling_included": true, "bare_ionisation_energy_eV": 7.68, "bare_electron_affinity_eV": 0.32}, "film": {"formula": "TiN", "space_group": "Fm-3m", "lattice_lengths_A": [4.233, 4.233, 4.233], "face": "(100)", "cells_in_the_ending": 1, "outer_planes_before_relaxing": "TiN, TiN at 2.1 Å", "on_the_relaxed_bare_face": "each element's outermost atom lies at a depth of 0.0 Å for N and 0.2 Å for Ti", "note": "The lattice lengths are the unstrained crystal's, and the bare levels the strained film's.", "bare_work_function_eV": 2.85}, "fit": "9 cells of TiN(100) on 2 of YAlO₃(001), with [02-1] along [110], in 78.1 Å² and 248 atoms; the film is strained by +1.2% and −4.2% in the plane and +0.7% along its normal", "values": {"electron_barrier_eV": 2.75, "hole_barrier_eV": 4.61, "work_of_separation_J_per_m2": 1.45, "shortest_distance_across_A": 2.02, "interface_dipole_eV": -0.22}, "standard_errors": {}, "definitions": {"electron_barrier_eV": "The substrate's conduction edge less the Fermi level.", "hole_barrier_eV": "The Fermi level less the substrate's valence edge.", "work_of_separation_J_per_m2": "The energy to part the interface into two relaxed slabs, with the film still strained.", "shortest_distance_across_A": "The shortest distance between an atom of the substrate and one of the film.", "interface_dipole_eV": "How far joining raises the film's levels against the substrate's, from where a common vacuum level puts them."}, "search": ["the learned potential PET-MAD, with D3's dispersion, relaxed 30 placings of 2 pairs of endings, and has a work of separation of 1.64 J/m² for this one", "YAlO₃ ends, before relaxing and in one cell of its face, in O₂, O at 0.6 Å, Y₂Al₂ at 1.1 Å, O at 1.5 Å", "TiN ends, before relaxing and in one cell of its face, in TiN, TiN at 2.1 Å"], "other_endings": ["in the same DFT with YAlO₃ ending in O, O at 0.5 Å, O at 1.1 Å, Y₂Al₂ at 1.5 Å (the cut goes through a plane of O₂, and leaves it partly filled, with O), which ranks 0.17 J/m² behind: electron barrier 2.54 eV, hole barrier 4.82 eV, dipole −0.53 eV and work of separation 1.42 J/m², with a bare ionisation energy of 8.20 eV for YAlO₃ and Ti–O nearest across (its joined cell's furthest atom, of O, moved 1.06 Å)"], "bonding": "shortest distance across 2.02 Å (Ti–O, the film's atom first); contacts within 1.17 times their covalent radii and 0.7 Å of both atoms' shortest: Ti–O 7.7 per nm² at 2.02–2.36 Å, N–Y 5.1 per nm² at 2.48–2.98 Å, Ti–Y 2.6 per nm² at 3.19–3.29 Å", "structure": {"cell_A": [[5.308, 7.359, 0.0], [-5.308, 7.359, 0.0], [0.0, 0.0, 43.2]], "symbols": "O O O Y Al Al Y O O O O O O Y Al Al Y O O O O O O Y Al Al Y O O O O O O Y Al Al Y O O O O O O Y Al Al Y O O O O O O Y Al Al Y O O O O O O Y Al Al Y O O O O O O Y Al Al Y O O O O O O Y Al Al Y O O O O O O Y Al Al Y O O O O O O Y Al Al Y O O O O O O Y Al Al Y O O O O O O Y Al Al Y O O O O O O Y Al Al Y O O O Ti N Ti N Ti N Ti N Ti N Ti N Ti N Ti N Ti N Ti N Ti N Ti N Ti N Ti N Ti N Ti N Ti N Ti N Ti N Ti N Ti N Ti N Ti N Ti N Ti N Ti N Ti N Ti N Ti N Ti N Ti N Ti N Ti N Ti N Ti N Ti N Ti N Ti N Ti N Ti N Ti N Ti N Ti N Ti N Ti N Ti N Ti N Ti N Ti N Ti N Ti N Ti N Ti N Ti N", "substrate_atoms": 140, "positions_from_the_learned_potential_A": [[1.72, 3.55, 6.64], [-3.59, 7.49, 6.64], [0.02, 5.52, 7.18], [-2.54, 9.2, 7.47], [-5.15, 7.31, 7.6], [0.16, 3.72, 7.6], [2.43, 5.52, 7.44], [-0.21, 9.2, 7.67], [-1.52, 11.31, 8.56], [3.79, 7.08, 8.57], [1.08, 3.96, 9.15], [1.08, 7.08, 9.15], [-2.8, 9.2, 9.69], [-0.29, 12.88, 10.03], [-2.64, 7.36, 10.12], [-2.64, 11.04, 10.12], [0.25, 1.84, 10.17], [2.79, 5.52, 10.54], [-1.1, 10.7, 11.19], [-1.1, 7.7, 11.19], [1.57, 3.35, 11.66], [-3.74, 7.69, 11.66], [0.11, 5.52, 12.28], [-2.38, 9.2, 12.64], [0.0, 0.0, 12.7], [0.0, 3.68, 12.7], [2.38, 5.52, 12.77], [-0.11, 9.2, 13.13], [-1.56, 11.36, 13.77], [3.75, 7.04, 13.77], [1.1, 4.0, 14.22], [1.1, 7.04, 14.22], [-2.77, 9.2, 14.86], [-0.28, 12.88, 15.23], [-2.65, 7.36, 15.29], [2.65, 3.68, 15.29], [0.28, 1.84, 15.35], [2.77, 5.52, 15.72], [-1.1, 10.72, 16.35], [-1.1, 7.68, 16.35], [1.56, 3.36, 16.81], [-3.75, 7.68, 16.81], [0.11, 5.52, 17.44], [-2.38, 9.2, 17.81], [0.0, 0.0, 17.87], [0.0, 3.68, 17.87], [2.38, 5.52, 17.93], [-0.11, 9.2, 18.3], [-1.55, 11.38, 18.97], [3.75, 7.05, 18.98], [1.11, 4.02, 19.39], [1.1, 7.04, 19.42], [-2.77, 9.18, 20.03], [-0.27, 12.88, 20.44], [-2.66, 7.33, 20.48], [-2.65, 11.03, 20.49], [0.3, 1.83, 20.47], [2.8, 5.56, 20.95], [-1.07, 10.74, 21.47], [-1.07, 7.61, 21.4], [1.52, 3.35, 21.93], [-3.85, 7.58, 22.0], [0.33, 5.57, 22.74], [-2.66, 9.12, 23.28], [-0.07, 0.1, 23.06], [0.03, 3.72, 22.93], [2.61, 5.69, 23.17], [-0.28, 9.06, 23.62], [-1.9, 11.15, 23.87], [3.67, 7.47, 23.94], [1.72, 10.91, 6.64], [1.72, 7.49, 6.64], [0.02, 12.88, 7.18], [2.77, 9.2, 7.47], [0.16, 7.31, 7.6], [0.16, 11.08, 7.6], [-2.88, 5.52, 7.44], [-0.21, 1.84, 7.67], [-1.52, 3.95, 8.56], [-1.52, 7.08, 8.57], [1.08, 11.32, 9.15], [-4.23, 7.08, 9.15], [2.51, 9.2, 9.69], [-0.29, 5.52, 10.03], [2.66, 7.36, 10.12], [-2.64, 3.68, 10.12], [0.25, 9.2, 10.17], [-2.52, 5.52, 10.54], [-1.1, 3.34, 11.19], [4.21, 7.7, 11.19], [1.57, 10.71, 11.66], [1.57, 7.69, 11.66], [0.11, 12.88, 12.28], [2.93, 9.2, 12.64], [0.0, 7.36, 12.7], [-0.0, 11.04, 12.7], [-2.93, 5.52, 12.77], [-0.11, 1.84, 13.13], [-1.56, 4.0, 13.77], [-1.56, 7.04, 13.77], [1.1, 11.36, 14.22], [-4.21, 7.04, 14.22], [2.54, 9.2, 14.86], [-0.28, 5.52, 15.23], [2.65, 7.36, 15.29], [2.65, 11.04, 15.29], [0.28, 9.2, 15.35], [-2.54, 5.52, 15.72], [-1.1, 3.36, 16.35], [4.21, 7.68, 16.35], [1.56, 10.72, 16.81], [1.56, 7.68, 16.81], [0.11, 12.88, 17.44], [2.93, 9.2, 17.81], [0.0, 7.36, 17.87], [-0.0, 11.04, 17.87], [-2.93, 5.52, 17.93], [-0.11, 1.84, 18.3], [-1.55, 4.0, 18.95], [-1.56, 7.0, 18.94], [1.1, 11.36, 19.44], [-4.21, 7.02, 19.41], [2.49, 9.23, 20.08], [-0.26, 5.53, 20.39], [2.64, 7.39, 20.5], [-2.63, 3.69, 20.43], [0.24, 9.2, 20.51], [-2.55, 5.47, 20.94], [-1.09, 3.32, 21.49], [4.21, 7.74, 21.53], [1.42, 10.74, 22.23], [1.52, 7.76, 22.09], [-0.02, 12.88, 22.99], [2.96, 9.31, 23.04], [-0.22, 7.34, 22.96], [-0.26, 10.88, 23.09], [-3.01, 5.38, 23.16], [0.27, 1.93, 23.62], [-1.45, 4.02, 23.88], [-1.91, 7.07, 23.81], [-4.88, 7.38, 36.36], [3.67, 7.79, 36.56], [3.67, 7.79, 34.35], [-4.88, 7.38, 34.37], [-4.88, 7.39, 32.26], [3.67, 7.79, 32.23], [3.67, 7.79, 30.11], [-4.88, 7.38, 30.13], [-4.87, 7.4, 27.97], [3.67, 7.78, 28.02], [3.64, 7.74, 25.95], [-4.86, 7.37, 25.77], [-2.52, 9.02, 36.36], [0.72, 2.07, 36.56], [0.72, 2.07, 34.35], [-2.52, 9.02, 34.37], [-2.52, 9.02, 32.26], [0.72, 2.07, 32.23], [0.72, 2.07, 30.08], [-2.52, 9.02, 30.11], [-2.53, 9.02, 27.93], [0.72, 2.06, 27.96], [0.63, 2.06, 25.87], [-2.53, 9.04, 25.73], [-0.16, 10.65, 36.36], [-2.23, 11.06, 36.56], [-2.23, 11.06, 34.35], [-0.16, 10.65, 34.37], [-0.16, 10.66, 32.26], [-2.23, 11.06, 32.23], [-2.23, 11.06, 30.09], [-0.16, 10.66, 30.14], [-0.19, 10.66, 28.01], [-2.24, 11.06, 27.99], [-2.22, 11.08, 25.9], [-0.13, 10.7, 25.86], [-3.11, 4.93, 36.36], [0.13, 12.7, 36.56], [0.13, 12.7, 34.35], [-3.11, 4.93, 34.37], [-3.11, 4.93, 32.26], [0.13, 12.7, 32.23], [0.13, 12.7, 30.1], [-3.11, 4.93, 30.13], [-3.1, 4.96, 27.98], [0.14, 12.71, 28.01], [0.13, 12.72, 26.02], [-3.14, 4.95, 25.76], [-0.75, 6.57, 36.36], [-2.82, 6.98, 36.56], [-2.82, 6.98, 34.35], [-0.75, 6.57, 34.37], [-0.75, 6.57, 32.26], [-2.82, 6.98, 32.23], [-2.82, 6.98, 30.08], [-0.75, 6.57, 30.15], [-0.77, 6.57, 28.02], [-2.81, 6.99, 27.97], [-2.71, 6.99, 25.9], [-0.69, 6.55, 25.94], [1.61, 8.2, 36.36], [-0.46, 8.61, 36.56], [-0.46, 8.61, 34.35], [1.61, 8.2, 34.37], [1.61, 8.2, 32.26], [-0.46, 8.61, 32.23], [-0.46, 8.61, 30.09], [1.61, 8.2, 30.15], [1.6, 8.2, 28.02], [-0.46, 8.62, 27.98], [-0.41, 8.67, 25.89], [1.61, 8.21, 25.82], [-1.34, 2.48, 36.36], [1.9, 10.25, 36.56], [1.9, 10.25, 34.35], [-1.34, 2.48, 34.37], [-1.34, 2.48, 32.26], [1.9, 10.25, 32.23], [1.9, 10.25, 30.11], [-1.34, 2.48, 30.15], [-1.33, 2.46, 28.02], [1.9, 10.26, 28.04], [1.9, 10.25, 26.1], [-1.4, 2.43, 25.92], [1.02, 4.11, 36.36], [-1.05, 4.52, 36.56], [-1.05, 4.52, 34.35], [1.02, 4.11, 34.37], [1.02, 4.12, 32.26], [-1.05, 4.52, 32.23], [-1.05, 4.52, 30.09], [1.02, 4.11, 30.13], [1.0, 4.08, 27.97], [-1.05, 4.51, 27.98], [-1.08, 4.48, 25.87], [0.99, 4.14, 25.72], [3.38, 5.75, 36.36], [1.31, 6.16, 36.56], [1.31, 6.16, 34.35], [3.37, 5.75, 34.37], [3.38, 5.75, 32.26], [1.31, 6.16, 32.23], [1.31, 6.16, 30.11], [3.37, 5.75, 30.15], [3.38, 5.73, 28.02], [1.3, 6.15, 28.04], [1.26, 6.16, 26.1], [3.35, 5.73, 25.89]], "relaxed_positions_A": [[1.72, 3.55, 6.64], [-3.59, 7.49, 6.64], [0.02, 5.52, 7.18], [-2.54, 9.2, 7.47], [-5.15, 7.31, 7.6], [0.16, 3.72, 7.6], [2.43, 5.52, 7.44], [-0.21, 9.2, 7.67], [-1.52, 11.31, 8.56], [3.79, 7.08, 8.57], [1.08, 3.96, 9.15], [1.08, 7.08, 9.15], [-2.8, 9.2, 9.69], [-0.29, 12.88, 10.03], [-2.64, 7.36, 10.12], [-2.64, 11.04, 10.12], [0.25, 1.84, 10.17], [2.79, 5.52, 10.54], [-1.1, 10.7, 11.19], [-1.1, 7.7, 11.19], [1.57, 3.35, 11.66], [-3.74, 7.69, 11.66], [0.11, 5.52, 12.28], [-2.38, 9.2, 12.64], [0.0, 0.0, 12.7], [0.0, 3.68, 12.7], [2.38, 5.52, 12.77], [-0.11, 9.2, 13.13], [-1.56, 11.36, 13.77], [3.75, 7.04, 13.77], [1.1, 4.0, 14.22], [1.1, 7.04, 14.22], [-2.77, 9.2, 14.86], [-0.28, 12.88, 15.23], [-2.65, 7.36, 15.29], [2.65, 3.68, 15.29], [0.28, 1.84, 15.35], [2.77, 5.52, 15.72], [-1.1, 10.72, 16.35], [-1.1, 7.68, 16.35], [1.56, 3.36, 16.81], [-3.75, 7.68, 16.81], [0.11, 5.52, 17.44], [-2.38, 9.2, 17.81], [0.0, 0.0, 17.87], [0.0, 3.68, 17.87], [2.38, 5.52, 17.93], [-0.11, 9.2, 18.3], [-1.56, 11.37, 18.94], [3.75, 7.05, 18.95], [1.11, 4.01, 19.39], [1.1, 7.04, 19.41], [-2.77, 9.18, 20.03], [-0.26, 12.88, 20.44], [-2.66, 7.33, 20.48], [-2.64, 11.03, 20.49], [0.3, 1.84, 20.47], [2.8, 5.55, 20.92], [-1.06, 10.75, 21.47], [-1.06, 7.6, 21.39], [1.53, 3.35, 21.94], [-3.84, 7.6, 21.99], [0.35, 5.57, 22.75], [-2.64, 9.12, 23.28], [-0.08, 0.12, 23.01], [0.03, 3.72, 22.92], [2.64, 5.68, 23.14], [-0.28, 9.06, 23.59], [-1.86, 11.15, 23.9], [3.67, 7.48, 23.94], [1.72, 10.91, 6.64], [1.72, 7.49, 6.64], [0.02, 12.88, 7.18], [2.77, 9.2, 7.47], [0.16, 7.31, 7.6], [0.16, 11.08, 7.6], [-2.88, 5.52, 7.44], [-0.21, 1.84, 7.67], [-1.52, 3.95, 8.56], [-1.52, 7.08, 8.57], [1.08, 11.32, 9.15], [-4.23, 7.08, 9.15], [2.51, 9.2, 9.69], [-0.29, 5.52, 10.03], [2.66, 7.36, 10.12], [-2.64, 3.68, 10.12], [0.25, 9.2, 10.17], [-2.52, 5.52, 10.54], [-1.1, 3.34, 11.19], [4.21, 7.7, 11.19], [1.57, 10.71, 11.66], [1.57, 7.69, 11.66], [0.11, 12.88, 12.28], [2.93, 9.2, 12.64], [0.0, 7.36, 12.7], [0.0, 11.04, 12.7], [-2.93, 5.52, 12.77], [-0.11, 1.84, 13.13], [-1.56, 4.0, 13.77], [-1.56, 7.04, 13.77], [1.1, 11.36, 14.22], [-4.21, 7.04, 14.22], [2.54, 9.2, 14.86], [-0.28, 5.52, 15.23], [2.65, 7.36, 15.29], [2.65, 11.04, 15.29], [0.28, 9.2, 15.35], [-2.54, 5.52, 15.72], [-1.1, 3.36, 16.35], [4.21, 7.68, 16.35], [1.56, 10.72, 16.81], [1.56, 7.68, 16.81], [0.11, 12.88, 17.44], [2.93, 9.2, 17.81], [0.0, 7.36, 17.87], [0.0, 11.04, 17.87], [-2.93, 5.52, 17.93], [-0.11, 1.84, 18.3], [-1.55, 4.0, 18.94], [-1.56, 7.01, 18.92], [1.1, 11.37, 19.4], [-4.21, 7.02, 19.4], [2.51, 9.22, 20.03], [-0.27, 5.53, 20.39], [2.65, 7.4, 20.49], [-2.66, 3.68, 20.46], [0.26, 9.2, 20.52], [-2.54, 5.49, 20.93], [-1.09, 3.33, 21.5], [4.23, 7.72, 21.49], [1.46, 10.74, 22.05], [1.53, 7.77, 22.07], [-0.03, 12.9, 22.92], [2.9, 9.36, 23.15], [-0.22, 7.34, 22.95], [-0.21, 10.89, 23.09], [-3.02, 5.36, 23.18], [0.27, 1.93, 23.63], [-1.42, 4.04, 23.9], [-1.9, 7.07, 23.82], [-4.91, 7.36, 36.38], [3.65, 7.77, 36.58], [3.64, 7.77, 34.37], [-4.91, 7.36, 34.39], [-4.91, 7.36, 32.28], [3.65, 7.77, 32.25], [3.65, 7.77, 30.12], [-4.9, 7.36, 30.15], [-4.88, 7.38, 28.0], [3.65, 7.76, 28.02], [3.61, 7.72, 25.94], [-4.89, 7.34, 25.81], [-2.55, 8.99, 36.38], [0.7, 2.04, 36.58], [0.69, 2.04, 34.37], [-2.55, 8.99, 34.39], [-2.55, 9.0, 32.28], [0.7, 2.04, 32.25], [0.69, 2.04, 30.08], [-2.55, 8.99, 30.14], [-2.55, 9.0, 27.97], [0.69, 2.04, 27.96], [0.59, 2.04, 25.88], [-2.56, 9.02, 25.76], [-0.19, 10.63, 36.38], [-2.25, 11.04, 36.58], [-2.26, 11.04, 34.37], [-0.19, 10.63, 34.39], [-0.19, 10.63, 32.28], [-2.25, 11.04, 32.25], [-2.25, 11.04, 30.11], [-0.19, 10.63, 30.17], [-0.2, 10.63, 28.06], [-2.26, 11.03, 28.0], [-2.22, 11.05, 25.91], [-0.19, 10.66, 25.95], [-3.14, 4.9, 36.38], [0.11, 12.67, 36.58], [0.1, 12.67, 34.37], [-3.14, 4.9, 34.39], [-3.14, 4.91, 32.28], [0.11, 12.67, 32.25], [0.1, 12.68, 30.11], [-3.13, 4.91, 30.16], [-3.12, 4.93, 28.02], [0.12, 12.69, 28.0], [0.1, 12.69, 26.03], [-3.15, 4.95, 25.79], [-0.78, 6.54, 36.38], [-2.84, 6.95, 36.58], [-2.85, 6.95, 34.37], [-0.78, 6.54, 34.39], [-0.78, 6.54, 32.28], [-2.84, 6.95, 32.25], [-2.84, 6.96, 30.1], [-0.78, 6.54, 30.17], [-0.79, 6.54, 28.06], [-2.83, 6.96, 27.98], [-2.7, 6.95, 25.9], [-0.72, 6.52, 25.98], [1.58, 8.17, 36.38], [-0.48, 8.59, 36.58], [-0.49, 8.58, 34.37], [1.58, 8.18, 34.39], [1.58, 8.18, 32.28], [-0.48, 8.59, 32.25], [-0.49, 8.59, 30.1], [1.58, 8.18, 30.17], [1.58, 8.19, 28.06], [-0.48, 8.59, 27.98], [-0.41, 8.64, 25.91], [1.58, 8.17, 25.82], [-1.37, 2.45, 36.38], [1.88, 10.22, 36.58], [1.87, 10.22, 34.37], [-1.37, 2.45, 34.39], [-1.37, 2.45, 32.28], [1.88, 10.22, 32.25], [1.88, 10.22, 30.12], [-1.37, 2.45, 30.17], [-1.37, 2.44, 28.04], [1.87, 10.23, 28.01], [1.84, 10.25, 26.02], [-1.41, 2.41, 25.93], [0.99, 4.09, 36.38], [-1.07, 4.5, 36.58], [-1.08, 4.5, 34.37], [0.99, 4.09, 34.39], [0.99, 4.09, 32.28], [-1.07, 4.5, 32.25], [-1.07, 4.49, 30.11], [0.99, 4.09, 30.15], [0.98, 4.06, 28.02], [-1.07, 4.49, 27.98], [-1.09, 4.46, 25.87], [0.97, 4.1, 25.75], [3.35, 5.72, 36.38], [1.29, 6.13, 36.58], [1.28, 6.13, 34.37], [3.35, 5.72, 34.39], [3.35, 5.72, 32.28], [1.29, 6.13, 32.25], [1.29, 6.13, 30.12], [3.35, 5.72, 30.18], [3.35, 5.71, 28.06], [1.28, 6.13, 28.03], [1.24, 6.14, 26.08], [3.33, 5.71, 25.91]], "largest_force_eV_per_A": 0.076}, "run_times": ["structure search with the learned potential PET-MAD and D3 (248 atoms): 652 s on 16 vCPUs (AMD EPYC).", "r²SCAN+rVV10 potentials and edges of a bulk crystal in our DFT code (20 atoms): 11 s on 16 vCPUs (AMD EPYC).", "HSE06 band edges of a bulk crystal in our DFT code (20 atoms): 8 s on 16 vCPUs (AMD EPYC).", "r²SCAN+rVV10 relaxation of a slab in our DFT code, 5 runs (108 to 248 atoms): 62 to 1,589 s each on 16 vCPUs (AMD EPYC, Intel Xeon).", "r²SCAN+rVV10 single point of a slab in our DFT code, 2 runs (248 atoms): 252 to 261 s each on 60 vCPUs (AMD EPYC).", "r²SCAN+rVV10 single point of a slab in our DFT code, 3 runs (108 to 140 atoms): 112 to 123 s each on 16 vCPUs (AMD EPYC)."]}